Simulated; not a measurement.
{"reaction": "Hf(CH3)2Cp2 + SiF(OH)(OSiH3)2 → Hf(OSiF(OSiH3)2)(CH3)2Cp + CpH", "site": "SiF(OH)(OSiH3)2 stands for a silanol beside a fluoride. The surface is silica.", "what": "Exchange. It breaks Hf–C and H–O, and makes Hf–O and H–C.", "abbreviations": {"CpH": "cyclopentadiene, C5H6", "Cp": "cyclopentadienyl, C5H5"}, "about": "In area-selective deposition, unwanted growth often starts at a few sites or flaws of the surface that should stay bare. This is one first reaction at such a site, of a precursor, a fragment of one, an inhibitor, a co-reactant or a by-product. The second reactant is a small molecule that stands for one site of a surface, and its other groups only cap the bonds that would go on into the solid. It's free in the gas, so it lacks the solid's stiffness, crowding and neighbouring sites, and a cap that bends round and binds can set a value or a trend. Each molecule is taken as a monomer, though some dimerise, as many of Al's do. The entropies and rates are those of two free molecules, so they don't give a chance of sticking to a surface. The reaction was listed by rule, so the same pair may react faster in another way, and its molecules may never have been made. A complex may be held by a cap, and needn't be the lowest. Formulas show which atoms were joined at the start, and no multiple bonds.", "method": {"program": "PySCF 2.15.1, in Gaussian basis sets with density fitting. Elements beyond Kr have scalar-relativistic core potentials, and lighter ones no relativity.", "search": "The learned potential OrbMol-v2 searched each molecule's shapes, conformers and spins. It sought the path from random guesses with the bonds half made, and by drawing the free molecules together, and followed each saddle down on both sides. Isomers of one complex are taken to interconvert freely.", "structures": "The lowest few forms of each molecule and the lowest path's saddles were relaxed in ωB97X-D3(BJ), in def2-TZVP with def2-SVP on C and H. So were that path's intermediates, and the reactants' complex and the deepest one where the potential binds them by over 34 kJ/mol, in one whole spin. That functional also gave the harmonic vibrations (by finite differences), the dipoles, the Mayer bond orders and the Hirshfeld charges, whose free atoms are spherical, spin-restricted Hartree–Fock ones.", "energies": "Single points on those structures in def2-TZVPD, with no counterpoise correction. ωB97M-V is the main method, and each molecule has the spin that is lowest in it. Open shells are unrestricted, and so is a singlet saddle, pair's complex or molecule with a partly filled d shell, where ωB97X-D3(BJ) finds that lower. Those states were tested for stability only in that functional, from which the others start. The d⁰ molecules of Cr, Ru and Os were tested too, unless a doubt says otherwise, but are taken as open shells only where all four functionals prefer that by 8 kJ/mol or more, since exact exchange favours it. Other singlet molecules are restricted and untested. r²SCAN has no exact exchange, and usually puts barriers too low. Spin–orbit coupling is left out, but for the levels of free O, OH and halogen atoms, which are from separate first-order PBE0 runs in our DFT code.", "thermal_terms": "Ideal gases at 1 bar, of rigid rotors with unscaled harmonic vibrations, each in one conformer. The entropy of modes under about 100 cm⁻¹ is damped by Grimme's formula. All the methods share these terms.", "rates": "Transition-state theory from the free reactants over each saddle, with Eckart's tunnelling. That is in series with their meeting, as hard spheres 5 Å across, and with the products' parting, by detailed balance with such a meeting (or for a single product, with its falling apart at kT/h). They're forward rates, in the limit of high pressure, with any complex in a steady state. An error of 10 kJ/mol changes one eightfold at 300 °C. The shared entropies' error can be tenfold too, and isn't in the spread."}, "known_errors": ["Against measurements on small molecules, ωB97M-V missed three of our five marks. Its reaction enthalpies are off by 7 kJ/mol on average (8%) in 27 cases with no transition metal, which passed, and by 20 (24%) in 14 with one, which missed. Its 16 rates of abstraction are off threefold on average, which passed. Its 12 other rates are off twentyfold, and their changes between like cases by 106%, which missed. The worst are its only two of transition metals: Ti(NMe2)4 with NH3 is ten million times too slow, for no known reason, and Fe(CO)4 with H2, which changes spin, 20,000 times too fast. Its 20 activation energies are off by 7 kJ/mol (42%), which missed. In that order CCSD(T), which lacks that Ti case, is off by 6%, 16%, elevenfold, eightfold and 21%. Four more cases have no calculated rate. Nearly all the rates are of silanes and germanes, and none is of Mo, W, Ru, Rh or Ir, nor of an exchange between centres, a silylation, an addition to an oxo or a transfer of O.", "In 47 random cases with a rate, most of them small, a separate search from other random starts gave one over ten times higher in 1 (2%), by 300,000 times, and over ten times lower in 2.", "DFT refines only the potential's lowest saddle for a stage, unless that fails. ", "No site's model was checked against a measurement on a surface. So a small difference between two sites may be chance."], "molecules": {"Hf(CH3)2Cp2": {"spin": "singlet", "reacting_bonds": ["Hf–C 2.50 Å, order 0.35; summed over that group's 5 donor atoms, 1.67"], "charges_e": ["Hf +0.53"], "dipole_D": 1.9, "symmetry_number": 2}, "SiF(OH)(OSiH3)2": {"spin": "singlet", "reacting_bonds": ["H–O 0.96 Å, order 0.93"], "dipole_D": 1.27, "symmetry_number": 1}, "Hf(OSiF(OSiH3)2)(CH3)2Cp": {"spin": "singlet", "reacting_bonds": ["Hf–O 1.97 Å, order 0.87"], "charges_e": ["Hf +0.69"], "dipole_D": 2.0, "symmetry_number": 1}, "CpH": {"spin": "singlet", "reacting_bonds": ["H–C 1.11 Å, order 0.92"], "dipole_D": 0.49, "symmetry_number": 2}}, "reaction_enthalpy_at_298_K_kJ_mol": {"ωB97M-V": -14.3, "PW6B95-D3(BJ)": -8.9, "PBE0-D3(BJ)": -13.6, "r²SCAN-D4": -20.1, "range": "11.2 kJ/mol, 79% of their mean size", "signs": "agree"}, "of_which_zero_point_kJ_mol": -7.0, "reaction_entropy_at_298_K_J_mol_K": 3.3, "ωB97M-V_reaction_free_energy_at_1_bar_kJ_mol": {"100 °C": -14.7, "200 °C": -13.7, "300 °C": -12.4, "400 °C": -10.9}, "paths": [{"whole_spin": "singlet", "tries": 224, "path": "The lowest found. A lower one may exist.", "stages": [{"saddle_between": "the reactants' complex and the products' complex, by descents on the potential, whose saddle is like this one", "imaginary_mode_cm-1": "1224i", "enthalpy_over_the_free_reactants_at_298_K_kJ_mol": {"ωB97M-V": 55.7, "PW6B95-D3(BJ)": 58.8, "PBE0-D3(BJ)": 48.1, "r²SCAN-D4": 40.5, "range": "18.3 kJ/mol, 36% of their mean size", "signs": "agree"}, "of_which_zero_point_kJ_mol": -10.4, "entropy_at_298_K_J_mol_K": -215.6, "parting": ["Hf–C 2.60 Å, order 0.39; summed over that group's 5 donor atoms, 0.72", "H–O 1.24 Å, order 0.35"], "forming": ["Hf–O 2.15 Å, order 0.48", "H–C 1.40 Å, order 0.49"], "charge_on_the_first_reactants_atoms_e": 0.09, "structure_Å": "Hf 0.00 0.00 0.00; C -0.61 -1.80 1.20; H -1.66 -1.70 1.50; H -0.04 -2.06 2.11; H -0.56 -2.67 0.52; C -1.85 -0.36 -1.24; H -2.03 0.33 -2.08; H -1.81 -1.38 -1.66; H -2.74 -0.32 -0.59; C 0.95 0.69 -2.32; H 0.12 1.41 -2.39; C 0.91 -0.68 -2.80; H 0.03 -1.20 -3.16; C 2.20 -1.18 -2.73; H 2.50 -2.20 -2.99; C 3.06 -0.17 -2.16; H 4.15 -0.21 -2.13; C 2.27 1.01 -2.00; H 2.64 1.97 -1.62; C -0.10 1.15 2.21; H 0.09 0.54 3.10; C 0.87 1.84 1.45; H 1.94 1.86 1.65; C 0.20 2.47 0.36; H 0.67 3.08 -0.41; C -1.18 2.16 0.46; H -1.96 2.48 -0.23; C -1.37 1.35 1.60; H -2.31 0.92 1.93; O 1.99 -0.81 0.15; H 2.62 -0.54 -0.88; Si 2.78 -1.66 1.27; F 4.33 -1.44 0.99; O 2.48 -3.24 1.19; Si 1.79 -4.40 0.24; H 1.20 -3.78 -0.97; H 2.84 -5.37 -0.16; H 0.74 -5.09 1.03; O 2.46 -1.11 2.76; Si 2.03 -1.71 4.23; H 1.52 -3.10 4.09; H 0.96 -0.84 4.79; H 3.21 -1.69 5.13"}], "lowest_complexes_found": [{"what": "the reactants' complex", "enthalpy_over_the_free_reactants_at_298_K_kJ_mol": {"ωB97M-V": -28.6, "PW6B95-D3(BJ)": -30.6, "PBE0-D3(BJ)": -29.5, "r²SCAN-D4": -27.9, "range": "2.7 kJ/mol, 9% of their mean size", "signs": "agree"}, "entropy_at_298_K_J_mol_K": -196.9, "parting": ["Hf–C 2.49 Å, order 0.38; summed over that group's 5 donor atoms, 1.78", "H–O 0.97 Å, order 0.88"], "forming": ["Hf–O 4.03 Å, order 0.00", "H–C 2.98 Å, order 0.00"], "charge_on_the_first_reactants_atoms_e": 0.05}]}], "rates": {"°C": [100, 200, 300, 400], "log10_rate_constant_cm3_per_molecule_and_s": {"ωB97M-V": [-25.1, -23.5, -22.4, -21.6], "PW6B95-D3(BJ)": [-25.5, -23.8, -22.7, -21.8], "PBE0-D3(BJ)": [-24.0, -22.7, -21.7, -21.0], "r²SCAN-D4": [-23.0, -21.8, -21.0, -20.4], "range": [2.5, 2.0, 1.7, 1.4]}, "ωB97M-V_log10_chance_per_collision": [-15.4, -13.9, -12.8, -12.1], "ωB97M-V_limited_at_300_°C_by": "a saddle", "ωB97M-V_tunnelling_factor_at_the_highest_saddle": [3.0, 1.9, 1.5, 1.4]}, "doubts": ["Some of these results are doubtful; see the notes after them."], "notes_on_the_results": {"doubts": ["On the potential the singlet saddle's descent towards the reactants stops in a strained form, about 43 kJ/mol over them. The way between the two wasn't sought, so the barrier may be higher."]}, "run_times": ["search over shapes, conformers and spins, with the learned potential OrbMol-v2, 2 runs (29 to 32 atoms): 193 to 279 s each on 16 vCPUs (AMD EPYC).", "ωB97X-D3(BJ) relaxations and vibrations, and single points in four functionals, in PySCF, 2 runs (14 to 29 atoms): 922 to 4,411 s each on 8 vCPUs (AMD EPYC).", "search over shapes, conformers and spins, with the learned potential OrbMol-v2, 2 runs (11 to 14 atoms): 20 to 97 s each on 4 vCPUs (AMD EPYC).", "ωB97X-D3(BJ) relaxations and vibrations, and single points in four functionals, in PySCF (32 atoms): 4,545 s on 32 vCPUs (Intel Xeon).", "ωB97X-D3(BJ) relaxations and vibrations, and single points in four functionals, in PySCF (11 atoms): 154 s on 4 vCPUs (AMD EPYC).", "search for a reaction's path, with the learned potential OrbMol-v2 (43 atoms): 3,301 s on 16 vCPUs (AMD EPYC).", "ωB97X-D3(BJ) saddle search and vibrations, and single points in four functionals, in PySCF (43 atoms): 14,752 s on 32 vCPUs (Intel Xeon).", "ωB97X-D3(BJ) relaxation of a complex, its vibrations, and single points in four functionals, in PySCF (43 atoms): 17,582 s on 32 vCPUs (Intel Xeon).", "search for a reaction's path, with the learned potential OrbMol-v2 (43 atoms): 1,743 s on 32 vCPUs (Intel Xeon)."]}